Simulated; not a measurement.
{"subject": "Diffusion of the Sc vacancy along the Σ5 (310)[001] symmetric tilt boundary of Al3Sc (L12)", "series": ["Vacancies, alone or with a guest, diffusing along the Σ5 (310)[001] symmetric tilt boundary of Al3Sc (L12), in which the moving element changes", "Diffusion of the Sc vacancy along grain boundaries of Al3Sc (L12), in which the boundary changes"], "method": "Plane-wave PAW r²SCAN, at a cutoff of 330 eV, with no spin–orbit coupling, zero-point energy, tunnelling or entropy. The periodic cell has 176 sites and one defect, 8.2 Å from its images. Its size is fixed, as are the atoms at its second boundary, 14.6 Å away. The perfect crystal's cell has 108 sites, and meshes that are about as dense. A learned potential proposed the defect's forms and the hops between them, some of several atoms at once, within about 4.5 Å of the boundary. An optimiser of ours then relaxed on r²SCAN's forces the forms that might be lowest, and the forms and saddles of the lowest routes, aiming at 0.03 eV/Å, on 4 k-points and with a Gaussian smearing of 0.25 eV. Those runs had no spin. Hops in which atoms pass from site to site in a ring round the cell, or that take an antisite about half its width from the rest of the defect, were left out. Each relaxed hop was traced from end to end, in steps that move no atom by more than about 1 Å, so a short one may have no points but its ends and its top. No frequencies were calculated. Each energy is a single point on 19 k-points, with a search for lower electronic states, extrapolated from a smearing of 0.15 eV. There the program solves a few k-points and interpolates to the rest, and the search's trials take a coarser mesh. The other methods are such single points on r²SCAN's deciding structures, on 19 k-points, scaled to their own volume of Al3Sc: PBEsol (300 eV, lengths × 0.9961) and RPBE (300 eV, lengths × 1.0128). Lengths, charges and moments are r²SCAN's. A route is a chain of hops that carries the defect on without end, at least partly along the named direction, and its migration barrier is its highest point over that defect's lowest form. Either element could hop into the vacancy, making antisites near it (up to three in the search's starts), so the defect is any such group that lacks one Sc atom, and it travels whole. Routes that need a second vacancy are left out. The clean boundary has the crystal's composition, and a strongly bound defect may mean that a real one doesn't. Each migration barrier counts from the lowest state in its own cell, so where the boundary binds the mover it can have a higher one than the crystal and still carry more.", "known_errors": "In random cases without a gap, a second search, twice as hard and on another potential, changed the easiest direction's value by 0.03 eV on average (2% of the mean value), and by over 0.1 eV in 4 of 32, and the other direction's by 0.02 eV on average (1% of the mean value), and by over 0.1 eV in 3 of 32. In tests, mostly of metals' grain boundaries, a new search in a cell of about twice the area changed the easiest direction's value by 0.15 eV on average (8% of the mean value), and by over 0.1 eV in 7 of 12, and the other direction's by 0.13 eV on average (6% of the mean value), and by over 0.1 eV in 3 of 11. One ordered boundary or interface at 0 K isn't a real one, which is more disordered and has many routes. ", "lab_check": "Too few measurements could be compared to pass or fail our migration barriers in conducting compounds. The mean error of r²SCAN was 1.56 eV for 3 loosely measured activation energies of guests in films of TiN (205% of their size, with all of ours too high). Such measurements disagree widely, and a film may have open gaps between its grains.", "clean_boundary": {"method": "r²SCAN", "crystal": "L12", "sigma": 5, "disorientation_deg": 36.87, "energy_J_m2": 0.948, "excess_volume_A": 0.36, "work_of_separation_J_m2": 2.34, "roomiest_hole_radius_A": 2.33, "roomiest_hole_radius_in_the_bulk_A": 2.04, "repeat_in_coincidence_cells": 1, "found_by": "A search of 14,203 trials on interatomic potentials, ranked by the learned PET-MAD, varied the grains' slide, the boundary's number of atoms and its repeat, at the crystal's composition. r²SCAN relaxed the lowest candidates, and this is the lowest of those that ended soundly, or the simplest that ties with it."}, "in_the_perfect_crystal": [{"defect": "the Sc vacancy", "searched": {"PET-MAD": {"starts": 95, "forms": 62, "paths": 66}, "r²SCAN": {"forms": 9, "paths": 3}}, "forms": [{"form": "A", "emptiest_Sc_site_before_it_was_emptied": {"neighbours_A": {"Al": [2.89, 2.89, 2.89, 2.89, 2.89, 2.89, 2.89, 2.89, 2.89, 2.89, 2.89, 2.89]}, "next_atom_beyond_those_A": 4.09, "Voronoi_volume_A3": 17.1}, "nearest_atom_to_that_site_now_A": 2.82, "over_the_lowest_form_eV": {"r²SCAN": 0.0}}, {"form": "B", "antisites": ["Al on Sc, 2.9 Å from the empty site"], "element_of_the_empty_site": "Al", "emptiest_Al_site_before_it_was_emptied": {"neighbours_A": {"Al": [2.89, 2.89, 2.89, 2.89, 2.89, 2.89, 2.89, 2.89], "Sc": [2.89, 2.89, 2.89, 2.89]}, "next_atom_beyond_those_A": 4.09, "Voronoi_volume_A3": 17.1}, "nearest_atom_to_that_site_now_A": 2.63, "over_the_lowest_form_eV": {"r²SCAN": 1.62}}, {"form": "C", "antisites": ["Al on Sc, 5.0 Å from the empty site"], "element_of_the_empty_site": "Al", "emptiest_Al_site_before_it_was_emptied": {"neighbours_A": {"Al": [2.89, 2.89, 2.89, 2.89, 2.89, 2.89, 2.89, 2.89], "Sc": [2.89, 2.89, 2.89, 2.89]}, "next_atom_beyond_those_A": 4.09, "Voronoi_volume_A3": 17.1}, "nearest_atom_to_that_site_now_A": 2.86, "over_the_lowest_form_eV": {"r²SCAN": 1.8}}, {"form": "D", "antisites": ["Al on Sc, 4.1 Å from the empty site", "Sc on Al, 2.9 Å from the empty site"], "element_of_the_empty_site": "Sc", "emptiest_Sc_site_before_it_was_emptied": {"neighbours_A": {"Al": [2.89, 2.89, 2.89, 2.89, 2.89, 2.89, 2.89, 2.89, 2.89, 2.89, 2.89, 2.89]}, "next_atom_beyond_those_A": 4.09, "Voronoi_volume_A3": 17.1}, "nearest_atom_to_that_site_now_A": 2.64, "over_the_lowest_form_eV": {"r²SCAN": 2.86}}, {"form": "E", "antisites": ["Al on Sc, 4.1 Å from the empty site", "Sc on Al, 5.0 Å from the empty site"], "element_of_the_empty_site": "Sc", "emptiest_Sc_site_before_it_was_emptied": {"neighbours_A": {"Al": [2.89, 2.89, 2.89, 2.89, 2.89, 2.89, 2.89, 2.89, 2.89, 2.89, 2.89, 2.89]}, "next_atom_beyond_those_A": 4.09, "Voronoi_volume_A3": 17.1}, "nearest_atom_to_that_site_now_A": 2.8, "over_the_lowest_form_eV": {"r²SCAN": 2.98}}, {"form": "F", "antisites": ["Al on Sc, 5.8 Å from the empty site", "Sc on Al, 2.9 Å from the empty site"], "element_of_the_empty_site": "Sc", "emptiest_Sc_site_before_it_was_emptied": {"neighbours_A": {"Al": [2.89, 2.89, 2.89, 2.89, 2.89, 2.89, 2.89, 2.89, 2.89, 2.89, 2.89, 2.89]}, "next_atom_beyond_those_A": 4.09, "Voronoi_volume_A3": 17.1}, "nearest_atom_to_that_site_now_A": 2.76, "over_the_lowest_form_eV": {"r²SCAN": 3.02}}, {"form": "G", "antisites": ["Al on Sc, 5.8 Å from the empty site", "Sc on Al, 5.0 Å from the empty site"], "element_of_the_empty_site": "Sc", "emptiest_Sc_site_before_it_was_emptied": {"neighbours_A": {"Al": [2.89, 2.89, 2.89, 2.89, 2.89, 2.89, 2.89, 2.89, 2.89, 2.89, 2.89, 2.89]}, "next_atom_beyond_those_A": 4.09, "Voronoi_volume_A3": 17.1}, "nearest_atom_to_that_site_now_A": 2.8, "over_the_lowest_form_eV": {"r²SCAN": 3.03}}, {"form": "H", "antisites": ["Al on Sc, 4.1 Å from the empty site", "Sc on Al, 2.9 Å from the empty site"], "element_of_the_empty_site": "Sc", "emptiest_Sc_site_before_it_was_emptied": {"neighbours_A": {"Al": [2.89, 2.89, 2.89, 2.89, 2.89, 2.89, 2.89, 2.89, 2.89, 2.89, 2.89, 2.89]}, "next_atom_beyond_those_A": 4.09, "Voronoi_volume_A3": 17.1}, "nearest_atom_to_that_site_now_A": 2.55, "over_the_lowest_form_eV": {"r²SCAN": 3.15}}, {"form": "I", "antisites": ["Al on Sc, 2.9 Å from the empty site", "Al on Sc, 2.9 Å from the empty site", "Sc on Al, 4.1 Å from the empty site"], "element_of_the_empty_site": "Al", "emptiest_Al_site_before_it_was_emptied": {"neighbours_A": {"Al": [2.89, 2.89, 2.89, 2.89, 2.89, 2.89, 2.89, 2.89], "Sc": [2.89, 2.89, 2.89, 2.89]}, "next_atom_beyond_those_A": 4.09, "Voronoi_volume_A3": 17.1}, "nearest_atom_to_that_site_now_A": 2.54, "over_the_lowest_form_eV": {"r²SCAN": 3.81}}], "main_hops": [{"hop": 1, "between_forms": ["A", "B"], "atoms_that_move_A": [["Al", 2.56]], "Al_at_the_top": {"neighbours_A": {"Al": [2.62, 2.62, 2.62, 2.62, 2.92, 2.92]}, "next_atom_beyond_those_A": 3.34, "Voronoi_volume_A3": 20.1, "Bader_charge_e": -0.18}, "top_over_its_two_ends_eV": {"r²SCAN": [1.68, 0.07]}, "top_over_the_lowest_form_eV": {"r²SCAN": 1.68}}, {"hop": 2, "between_forms": ["D", "B"], "atoms_that_move_A": [["Sc", 2.65]], "Sc_at_the_top": {"neighbours_A": {"Al": [2.69, 2.69, 2.72, 2.72, 2.99, 3.11, 3.22], "Sc": [3.3]}, "next_atom_beyond_those_A": 3.64, "Voronoi_volume_A3": 21.7, "Bader_charge_e": 1.27}, "top_over_its_two_ends_eV": {"r²SCAN": [0.47, 1.71]}, "top_over_the_lowest_form_eV": {"r²SCAN": 3.32}}, {"hop": 3, "between_forms": ["I", "D"], "atoms_that_move_A": [["Al", 2.39]], "Al_at_the_top": {"neighbours_A": {"Al": [2.61, 2.61, 2.64, 2.64, 2.93, 3.19], "Sc": [2.89]}, "next_atom_beyond_those_A": 3.32, "Voronoi_volume_A3": 20.2, "Bader_charge_e": -0.13}, "top_over_its_two_ends_eV": {"r²SCAN": [0.07, 1.02]}, "top_over_the_lowest_form_eV": {"r²SCAN": 3.87}}], "lowest_route_in_any_direction": {"hops_in_a_repeat": 6, "repeat_A": 4.09, "highest_hop": 3, "migration_barrier_eV": {"r²SCAN": 3.87, "PBEsol": 3.52, "RPBE": 3.23}}}], "at_the_boundary": [{"defect": "the Sc vacancy", "searched": {"PET-MAD": {"starts": 788, "forms": 285, "paths": 571}, "r²SCAN": {"forms": 19, "paths": 15, "further_tops_looked_at": 6}}, "forms": [{"form": "A", "antisites": ["Al on Sc, 3.0 Å from the empty site"], "element_of_the_empty_site": "Al", "emptiest_Al_site_before_it_was_emptied": {"height_A": 0.86, "neighbours_A": {"Al": [2.65, 2.7, 2.72, 2.72, 2.72, 2.76, 2.82, 2.82], "Sc": [3.01, 3.01]}, "next_atom_beyond_those_A": 3.91, "Voronoi_volume_A3": 16.8}, "nearest_atom_to_that_site_now_A": 2.48, "over_the_lowest_form_eV": {"r²SCAN": 0.0}}, {"form": "B", "emptiest_Sc_site_before_it_was_emptied": {"height_A": 2.2, "neighbours_A": {"Al": [2.85, 2.85, 2.87, 2.87, 2.92, 2.92, 2.92, 2.95, 2.95, 2.95]}, "next_atom_beyond_those_A": 3.42, "Voronoi_volume_A3": 19.0}, "nearest_atom_to_that_site_now_A": 2.66, "over_the_lowest_form_eV": {"r²SCAN": 0.22}}, {"form": "C", "emptiest_Sc_site_before_it_was_emptied": {"height_A": 1.95, "neighbours_A": {"Al": [2.87, 2.87, 2.87, 2.87, 2.87, 2.89, 2.89, 2.89, 2.9, 2.9]}, "next_atom_beyond_those_A": 3.45, "Voronoi_volume_A3": 18.3}, "nearest_atom_to_that_site_now_A": 2.77, "over_the_lowest_form_eV": {"r²SCAN": 0.33}}, {"form": "D", "antisites": ["Al on Sc, 3.0 Å from the empty site"], "element_of_the_empty_site": "Al", "emptiest_Al_site_before_it_was_emptied": {"height_A": 0.38, "neighbours_A": {"Al": [2.65, 2.65, 2.65, 2.73, 2.76, 3.15], "Sc": [2.85, 2.85, 2.96, 2.96]}, "next_atom_beyond_those_A": 3.8, "Voronoi_volume_A3": 16.7}, "nearest_atom_to_that_site_now_A": 2.48, "over_the_lowest_form_eV": {"r²SCAN": 0.36}}, {"form": "E", "antisites": ["Sc on Al, 4.1 Å from the empty site"], "atoms_between_sites": ["Al", "Al", "Al", "Al"], "element_of_the_empty_site": "Al", "emptiest_Al_site_before_it_was_emptied": {"height_A": 0.38, "neighbours_A": {"Al": [2.65, 2.65, 2.65, 2.73, 2.76, 3.15], "Sc": [2.85, 2.85, 2.96, 2.96]}, "next_atom_beyond_those_A": 3.8, "Voronoi_volume_A3": 16.7}, "nearest_atom_to_that_site_now_A": 2.14, "host_atoms_well_off_their_sites": 2, "over_the_lowest_form_eV": {"r²SCAN": 0.41}}, {"form": "F", "emptiest_Sc_site_before_it_was_emptied": {"height_A": 0.42, "neighbours_A": {"Al": [2.96, 2.96, 3.0, 3.0, 3.01, 3.01, 3.11, 3.15, 3.15, 3.15, 3.26, 3.26], "Sc": [3.39, 3.42]}, "next_atom_beyond_those_A": 3.98, "Voronoi_volume_A3": 20.9}, "nearest_atom_to_that_site_now_A": 2.82, "over_the_lowest_form_eV": {"r²SCAN": 0.44}}, {"form": "G", "antisites": ["Al on Sc, 3.1 Å from the empty site"], "element_of_the_empty_site": "Al", "emptiest_Al_site_before_it_was_emptied": {"height_A": 2.5, "neighbours_A": {"Al": [2.72, 2.72, 2.79, 2.79, 2.85, 2.93, 2.96, 2.96, 2.98], "Sc": [2.94, 2.94, 3.11]}, "next_atom_beyond_those_A": 3.97, "Voronoi_volume_A3": 17.0}, "nearest_atom_to_that_site_now_A": 2.16, "over_the_lowest_form_eV": {"r²SCAN": 0.46}}, {"form": "H", "antisites": ["Al on Sc, 4.0 Å from the empty site"], "element_of_the_empty_site": "Al", "emptiest_Al_site_before_it_was_emptied": {"height_A": 0.86, "neighbours_A": {"Al": [2.65, 2.7, 2.72, 2.72, 2.72, 2.76, 2.82, 2.82], "Sc": [3.01, 3.01]}, "next_atom_beyond_those_A": 3.91, "Voronoi_volume_A3": 16.8}, "nearest_atom_to_that_site_now_A": 2.56, "over_the_lowest_form_eV": {"r²SCAN": 0.61}}, {"form": "I", "antisites": ["Al on Sc, 3.0 Å from the empty site", "Al on Sc, 3.0 Å from the empty site", "Sc on Al, 4.1 Å from the empty site"], "element_of_the_empty_site": "Al", "emptiest_Al_site_before_it_was_emptied": {"height_A": 0.38, "neighbours_A": {"Al": [2.65, 2.65, 2.65, 2.73, 2.76, 3.15], "Sc": [2.85, 2.85, 2.96, 2.96]}, "next_atom_beyond_those_A": 3.8, "Voronoi_volume_A3": 16.7}, "nearest_atom_to_that_site_now_A": 2.51, "over_the_lowest_form_eV": {"r²SCAN": 0.7}}, {"form": "J", "antisites": ["Al on Sc, 2.9 Å from the empty site"], "element_of_the_empty_site": "Al", "emptiest_Al_site_before_it_was_emptied": {"height_A": 2.25, "neighbours_A": {"Al": [2.74, 2.74, 2.77, 2.77, 2.91, 2.91, 2.93, 2.93], "Sc": [2.89, 2.97, 3.06]}, "next_atom_beyond_those_A": 3.5, "Voronoi_volume_A3": 17.7}, "nearest_atom_to_that_site_now_A": 2.64, "over_the_lowest_form_eV": {"r²SCAN": 1.59}}, {"form": "K", "antisites": ["Al on Sc, 3.1 Å from the empty site"], "element_of_the_empty_site": "Al", "emptiest_Al_site_before_it_was_emptied": {"height_A": 2.25, "neighbours_A": {"Al": [2.74, 2.74, 2.77, 2.77, 2.91, 2.91, 2.93, 2.93], "Sc": [2.89, 2.97, 3.06]}, "next_atom_beyond_those_A": 3.5, "Voronoi_volume_A3": 17.7}, "nearest_atom_to_that_site_now_A": 2.6, "over_the_lowest_form_eV": {"r²SCAN": 1.79}}, {"form": "L", "antisites": ["Al on Sc, 5.0 Å from the empty site", "Al on Sc, 5.1 Å from the empty site", "Sc on Al, 4.1 Å from the empty site"], "element_of_the_empty_site": "Al", "emptiest_Al_site_before_it_was_emptied": {"height_A": 0.86, "neighbours_A": {"Al": [2.65, 2.7, 2.72, 2.72, 2.72, 2.76, 2.82, 2.82], "Sc": [3.01, 3.01]}, "next_atom_beyond_those_A": 3.91, "Voronoi_volume_A3": 16.8}, "nearest_atom_to_that_site_now_A": 2.53, "over_the_lowest_form_eV": {"r²SCAN": 2.49}}, {"form": "M", "antisites": ["Al on Sc, 2.9 Å from the empty site", "Al on Sc, 4.9 Å from the empty site", "Sc on Al, 2.7 Å from the empty site"], "element_of_the_empty_site": "Al", "emptiest_Al_site_before_it_was_emptied": {"height_A": 0.55, "neighbours_A": {"Al": [2.72, 2.74, 2.74, 2.74, 2.75, 2.75, 2.76], "Sc": [2.89, 2.9, 2.9]}, "next_atom_beyond_those_A": 3.92, "Voronoi_volume_A3": 16.5}, "nearest_atom_to_that_site_now_A": 2.12, "over_the_lowest_form_eV": {"r²SCAN": 2.57}}, {"form": "N", "antisites": ["Al on Sc, 5.9 Å from the empty site", "Sc on Al, 2.9 Å from the empty site"], "element_of_the_empty_site": "Sc", "emptiest_Sc_site_before_it_was_emptied": {"height_A": 3.66, "neighbours_A": {"Al": [2.85, 2.85, 2.85, 2.85, 2.86, 2.86, 2.88, 2.88, 2.89, 2.91, 2.91], "Sc": [3.39]}, "next_atom_beyond_those_A": 4.02, "Voronoi_volume_A3": 17.4}, "nearest_atom_to_that_site_now_A": 2.72, "over_the_lowest_form_eV": {"r²SCAN": 2.68}}, {"form": "O", "antisites": ["Al on Sc, 5.9 Å from the empty site", "Sc on Al, 3.1 Å from the empty site"], "element_of_the_empty_site": "Sc", "emptiest_Sc_site_before_it_was_emptied": {"height_A": 0.77, "neighbours_A": {"Al": [2.9, 2.9, 2.95, 2.95, 3.04, 3.05, 3.05, 3.06, 3.2, 3.2, 3.22, 3.49], "Sc": [3.45, 3.45]}, "next_atom_beyond_those_A": 4.05, "Voronoi_volume_A3": 20.9}, "nearest_atom_to_that_site_now_A": 2.79, "over_the_lowest_form_eV": {"r²SCAN": 2.72}}], "main_hops": [{"hop": 1, "between_forms": ["G", "A"], "atoms_that_move_A": [["Al", 2.03]], "Al_at_the_top": {"height_A": 1.42, "neighbours_A": {"Al": [2.58, 2.67, 2.74, 2.78, 2.78]}, "next_atom_beyond_those_A": 3.19, "Voronoi_volume_A3": 21.2}, "top_over_its_two_ends_eV": {"r²SCAN": [0.13, 0.6]}, "top_over_the_lowest_form_eV": {"r²SCAN": 0.6}}, {"hop": 2, "between_forms": ["I", "A"], "atoms_that_move_A": [["Sc", 3.01], ["Al", 2.47]], "Sc_at_the_top": {"height_A": 0.41, "neighbours_A": {"Al": [2.61, 2.68, 2.78, 2.93, 3.02, 3.24, 3.25]}, "next_atom_beyond_those_A": 3.34, "Voronoi_volume_A3": 22.9}, "top_over_its_two_ends_eV": {"r²SCAN": [0.82, 1.52]}, "top_over_the_lowest_form_eV": {"r²SCAN": 1.52}}, {"hop": 3, "between_forms": ["L", "N"], "atoms_that_move_A": [["Al", 2.57], ["Al", 2.47]], "Al_at_the_top": {"height_A": 2.79, "neighbours_A": {"Al": [2.51, 2.59, 2.82, 2.91], "Sc": [2.74, 2.83, 3.06]}, "next_atom_beyond_those_A": 3.23, "Voronoi_volume_A3": 19.5}, "top_over_its_two_ends_eV": {"r²SCAN": [0.71, 0.53]}, "top_over_the_lowest_form_eV": {"r²SCAN": 3.21}}, {"hop": 4, "between_forms": ["O", "M"], "atoms_that_move_A": [["Al", 3.31]], "Al_at_the_top": {"height_A": 0.49, "neighbours_A": {"Al": [2.59, 2.72, 2.94, 3.18], "Sc": [2.69, 2.82, 2.82]}, "next_atom_beyond_those_A": 3.39, "Voronoi_volume_A3": 21.9}, "top_over_its_two_ends_eV": {"r²SCAN": [0.57, 0.73]}, "top_over_the_lowest_form_eV": {"r²SCAN": 3.3}}, {"hop": 5, "between_forms": ["N", "K"], "atoms_that_move_A": [["Sc", 2.99]], "Sc_at_the_top": {"height_A": 2.95, "neighbours_A": {"Al": [2.71, 2.71, 2.71, 2.71]}, "next_atom_beyond_those_A": 3.17, "Voronoi_volume_A3": 22.3}, "top_over_its_two_ends_eV": {"r²SCAN": [0.83, 1.72]}, "top_over_the_lowest_form_eV": {"r²SCAN": 3.51}}, {"hop": 6, "between_forms": ["J", "O"], "atoms_that_move_A": [["Sc", 3.07]], "Sc_at_the_top": {"height_A": 1.58, "neighbours_A": {"Al": [2.71, 2.71, 2.75, 2.75, 2.99, 3.28], "Sc": [3.37]}, "next_atom_beyond_those_A": 3.56, "Voronoi_volume_A3": 24.1}, "top_over_its_two_ends_eV": {"r²SCAN": [1.93, 0.79]}, "top_over_the_lowest_form_eV": {"r²SCAN": 3.51}}], "lowest_route_along_[001]": {"hops_in_a_repeat": 4, "repeat_A": {"[001]": 4.09, "[1-30]": 0.0}, "highest_hop": 2, "migration_barrier_eV": {"r²SCAN": 1.52, "PBEsol": 1.47, "RPBE": 1.33}}, "lowest_route_along_[1-30]": {"hops_in_a_repeat": 10, "repeat_A": {"[001]": 0.0, "[1-30]": 12.92}, "highest_hop": 6, "migration_barrier_eV": {"r²SCAN": 3.51, "PBEsol": 3.52, "RPBE": 3.14}}}], "result": {"in the perfect crystal": {"migration_barrier_eV": {"r²SCAN": 3.87, "PBEsol": 3.52, "RPBE": 3.23}}, "along [001]": {"migration_barrier_eV": {"r²SCAN": 1.52, "PBEsol": 1.47, "RPBE": 1.33}}, "along [1-30]": {"migration_barrier_eV": {"r²SCAN": 3.51, "PBEsol": 3.52, "RPBE": 3.14}}, "segregation_energy_eV_negative_if_bound": {"r²SCAN": -0.4, "PBEsol": -0.52, "RPBE": -0.34}, "easiest_top_over_the_lowest_state_in_the_perfect_crystal_eV": {"r²SCAN": 1.12, "PBEsol": 0.96, "RPBE": 0.99}, "easiest_direction_less_the_perfect_crystal_eV": {"r²SCAN": -2.35, "PBEsol": -2.05, "RPBE": -1.9}, "agreement": "The methods agree on the sign. In r²SCAN, PBEsol and RPBE the migration barrier is lower along the boundary. They span 0.45 eV, or 19% of the largest.", "with_the_segregation_energy_counted": {"about": "That difference plus the segregation energy is the change in the activation energy of the flux that this defect carries, while it's dilute and in equilibrium with the perfect crystal. A strongly bound one soon fills its sites, and then gains less. Another defect may carry more.", "easiest_direction_less_the_perfect_crystal_eV": {"r²SCAN": -2.75, "PBEsol": -2.57, "RPBE": -2.24}, "agreement": "The methods agree on the sign. In r²SCAN, PBEsol and RPBE that flux has a lower activation energy along the boundary. They span 0.51 eV, or 19% of the largest."}, "log10_rates": {"about": "The common logarithm of (kT/h) exp(−E/kT), per second, with that migration barrier as E. The prefactor is assumed, and entropies and correlation are left out, so it may be off by a few powers of ten. It's for a defect that is already there.", "at_100_C": {"easiest direction": {"r²SCAN": -7.6, "PBEsol": -7.0, "RPBE": -5.1, "spread": 2.5}, "perfect crystal": {"r²SCAN": -39.4, "PBEsol": -34.7, "RPBE": -30.7, "spread": 8.7}}, "at_400_C": {"easiest direction": {"r²SCAN": 1.8, "PBEsol": 2.1, "RPBE": 3.2, "spread": 1.4}, "perfect crystal": {"r²SCAN": -15.8, "PBEsol": -13.2, "RPBE": -11.0, "spread": 4.8}}}}, "structures": {"of": "the Sc vacancy, at the boundary, relaxed in r²SCAN", "cell_A": [[8.1732, 0.0, 0.0], [4.0866, 12.923, 0.0], [0.0, 0.0, 29.1493]], "boundary_at_z_A": 14.57, "symbols": "Al Al Al Al Al Al Al Al Al Al Al Al Al Al Al Al Al Al Sc Sc Sc Sc Sc Sc Al Al Al Al Al Al Al Al Al Al Al Al Al Al Al Al Al Al Al Al Al Al Al Al Al Al Al Al Al Al Al Al Al Al Al Al Al Al Al Al Al Al Al Al Al Al Al Al Al Al Al Al Al Al Al Al Al Al Al Al Al Al Al Al Al Al Al Al Al Al Al Al Al Al Al Al Al Al Al Al Al Al Al Al Al Al Al Al Al Al Al Al Al Al Al Al Al Al Al Al Al Al Al Al Al Al Al Al Al Al Al Al Al Al Sc Sc Sc Sc Sc Sc Sc Sc Sc Sc Sc Sc Sc Sc Sc Sc Sc Sc Sc Sc Sc Sc Sc Sc Sc Sc Sc Sc Sc Sc Sc Sc Sc Sc Sc Sc Sc", "lowest_form_A": [[3.06, 8.68, 0.65], [3.06, 2.18, 0.86], [1.02, 6.67, 1.2], [1.02, 0.28, 1.24], [3.06, 4.71, 1.86], [3.06, 8.88, 27.26], [3.06, 2.26, 27.37], [3.06, 12.73, 28.6], [3.06, 6.12, 28.77], [7.15, 8.68, 0.65], [7.15, 2.18, 0.86], [5.11, 6.67, 1.2], [5.11, 0.28, 1.24], [7.15, 4.71, 1.86], [7.15, 8.88, 27.26], [7.15, 2.26, 27.37], [7.15, 12.73, 28.6], [7.15, 6.12, 28.77], [3.06, 11.27, 1.95], [1.02, 10.69, 28.38], [1.02, 3.98, 28.72], [7.15, 11.27, 1.95], [5.11, 10.69, 28.38], [5.11, 3.98, 28.72], [1.02, 9.31, 2.44], [1.02, 2.91, 2.51], [3.07, 0.91, 3.27], [1.02, 11.9, 3.86], [1.02, 5.42, 3.86], [3.06, 9.93, 4.5], [1.02, 8.0, 5.16], [1.02, 1.54, 5.18], [3.06, 6.06, 5.83], [1.02, 10.57, 6.46], [1.02, 4.12, 6.49], [3.07, 2.17, 7.14], [1.02, 0.23, 7.77], [1.02, 6.69, 7.77], [3.07, 11.2, 8.42], [1.02, 9.26, 9.08], [1.02, 2.8, 9.09], [3.07, 7.32, 9.78], [1.03, 11.85, 10.34], [1.02, 5.42, 10.38], [3.06, 3.4, 11.04], [1.02, 1.45, 11.71], [0.98, 7.99, 11.74], [3.08, 12.46, 12.35], [1.03, 3.99, 12.69], [1.05, 10.62, 12.84], [1.01, 0.08, 14.14], [1.02, 6.82, 14.22], [1.0, 4.27, 15.21], [1.07, 10.72, 15.45], [3.07, 6.22, 15.75], [3.05, 12.67, 15.87], [0.98, 8.24, 16.44], [3.07, 3.65, 16.99], [3.14, 10.11, 17.0], [1.01, 12.07, 17.82], [3.06, 1.07, 18.42], [3.07, 7.57, 18.35], [1.02, 3.02, 19.05], [3.07, 4.96, 19.7], [3.07, 11.41, 19.69], [1.02, 6.9, 20.35], [3.06, 2.37, 21.0], [3.06, 8.82, 21.0], [1.02, 10.75, 21.65], [3.07, 12.68, 22.28], [3.06, 6.24, 22.29], [1.02, 1.71, 22.93], [3.06, 3.66, 23.6], [3.06, 10.1, 23.62], [1.02, 5.59, 24.3], [3.06, 1.04, 24.87], [3.07, 7.48, 24.92], [1.02, 9.5, 25.58], [3.06, 11.41, 26.22], [3.06, 4.87, 26.33], [1.02, 0.45, 26.89], [5.11, 9.31, 2.44], [5.11, 2.91, 2.51], [7.15, 0.91, 3.27], [5.11, 11.89, 3.86], [5.11, 5.42, 3.86], [7.15, 9.93, 4.5], [5.11, 7.99, 5.16], [5.11, 1.54, 5.17], [7.15, 6.06, 5.83], [5.11, 10.57, 6.46], [5.11, 4.12, 6.49], [7.15, 2.17, 7.13], [5.11, 0.23, 7.76], [5.11, 6.69, 7.77], [7.15, 11.2, 8.41], [5.11, 9.26, 9.08], [5.11, 2.81, 9.09], [7.15, 7.32, 9.76], [5.09, 11.84, 10.38], [5.11, 5.42, 10.38], [7.16, 3.4, 11.03], [5.11, 1.46, 11.68], [5.15, 8.0, 11.75], [7.13, 12.4, 12.4], [5.1, 3.99, 12.69], [3.09, 8.79, 14.05], [5.13, 0.16, 14.08], [5.13, 6.86, 14.22], [5.13, 4.28, 15.21], [5.04, 10.6, 12.97], [7.15, 6.26, 15.77], [7.16, 12.65, 15.85], [5.15, 8.35, 16.37], [7.15, 3.65, 17.02], [7.11, 10.11, 17.01], [5.1, 12.01, 17.68], [7.15, 1.06, 18.41], [7.15, 7.56, 18.38], [5.11, 3.03, 19.05], [7.15, 4.97, 19.7], [7.14, 11.4, 19.69], [5.11, 6.89, 20.35], [7.15, 2.37, 20.99], [7.16, 8.82, 21.0], [5.11, 10.76, 21.65], [7.15, 12.68, 22.29], [7.15, 6.24, 22.29], [5.11, 1.71, 22.93], [7.15, 3.66, 23.6], [7.15, 10.1, 23.62], [5.11, 5.59, 24.3], [7.15, 1.04, 24.87], [7.15, 7.48, 24.92], [5.11, 9.5, 25.58], [7.15, 11.41, 26.22], [7.15, 4.87, 26.33], [5.11, 0.45, 26.89], [3.06, 7.35, 3.22], [3.07, 3.5, 4.55], [3.06, 12.52, 5.81], [3.06, 8.63, 7.14], [3.06, 4.75, 8.44], [3.06, 0.84, 9.71], [3.07, 9.88, 11.01], [3.07, 6.02, 12.42], [3.06, 2.17, 13.82], [1.02, 1.7, 16.51], [1.03, 5.62, 17.76], [1.03, 9.47, 19.05], [1.02, 0.42, 20.34], [1.02, 4.31, 21.66], [1.02, 8.17, 22.97], [1.02, 12.05, 24.23], [1.02, 2.98, 25.48], [1.02, 6.9, 26.93], [7.15, 7.35, 3.22], [7.15, 3.5, 4.55], [7.15, 12.52, 5.81], [7.15, 8.63, 7.12], [7.15, 4.74, 8.43], [7.15, 0.86, 9.7], [7.14, 9.91, 10.98], [7.15, 5.98, 12.42], [7.16, 2.21, 13.82], [7.18, 8.97, 14.15], [5.1, 1.72, 16.52], [5.1, 5.63, 17.75], [5.1, 9.46, 19.05], [5.1, 0.43, 20.36], [5.11, 4.31, 21.66], [5.11, 8.17, 22.97], [5.11, 12.05, 24.23], [5.11, 2.98, 25.48], [5.11, 6.9, 26.93]], "top_of_the_easiest_route_A": [[3.06, 8.68, 0.65], [3.06, 2.18, 0.86], [1.02, 6.67, 1.2], [1.02, 0.28, 1.24], [3.06, 4.71, 1.86], [3.06, 8.88, 27.26], [3.06, 2.26, 27.37], [3.06, 12.73, 28.6], [3.06, 6.12, 28.77], [7.15, 8.68, 0.65], [7.15, 2.18, 0.86], [5.11, 6.67, 1.2], [5.11, 0.28, 1.24], [7.15, 4.71, 1.86], [7.15, 8.88, 27.26], [7.15, 2.26, 27.37], [7.15, 12.73, 28.6], [7.15, 6.12, 28.77], [3.06, 11.27, 1.95], [1.02, 10.69, 28.38], [1.02, 3.98, 28.72], [7.15, 11.27, 1.95], [5.11, 10.69, 28.38], [5.11, 3.98, 28.72], [1.01, 9.3, 2.43], [1.01, 2.91, 2.5], [3.05, 0.91, 3.26], [1.01, 11.9, 3.85], [1.0, 5.42, 3.86], [3.04, 9.93, 4.49], [1.0, 7.99, 5.15], [1.0, 1.55, 5.15], [3.04, 6.06, 5.82], [0.98, 10.57, 6.44], [0.99, 4.12, 6.47], [3.03, 2.17, 7.11], [0.98, 0.24, 7.73], [0.98, 6.69, 7.76], [3.01, 11.21, 8.37], [0.95, 9.26, 9.04], [0.98, 2.81, 9.07], [3.01, 7.3, 9.78], [0.95, 11.86, 10.32], [0.98, 5.42, 10.39], [3.02, 3.41, 11.02], [0.98, 1.44, 11.68], [0.94, 7.96, 11.67], [2.97, 12.5, 12.27], [1.0, 3.97, 12.66], [0.92, 10.56, 12.88], [1.01, 0.06, 14.11], [0.97, 7.03, 14.24], [1.08, 4.35, 15.16], [0.99, 10.69, 15.47], [3.1, 6.24, 15.74], [3.08, 12.66, 15.85], [1.07, 8.24, 16.55], [3.1, 3.67, 16.98], [3.22, 10.09, 16.95], [1.1, 12.09, 17.83], [3.11, 1.07, 18.42], [3.12, 7.53, 18.4], [1.06, 3.02, 19.04], [3.1, 4.94, 19.72], [3.13, 11.42, 19.7], [1.06, 6.88, 20.39], [3.1, 2.36, 21.0], [3.12, 8.82, 21.04], [1.07, 10.76, 21.68], [3.11, 12.69, 22.3], [3.1, 6.23, 22.32], [1.05, 1.7, 22.94], [3.09, 3.65, 23.62], [3.1, 10.1, 23.64], [1.04, 5.58, 24.31], [3.09, 1.04, 24.88], [3.09, 7.48, 24.94], [1.03, 9.5, 25.59], [3.08, 11.41, 26.22], [3.08, 4.87, 26.34], [1.03, 0.45, 26.9], [5.1, 9.3, 2.43], [5.1, 2.91, 2.5], [7.14, 0.91, 3.26], [5.09, 11.89, 3.85], [5.09, 5.42, 3.86], [7.13, 9.93, 4.49], [5.08, 7.99, 5.15], [5.08, 1.55, 5.16], [7.12, 6.06, 5.82], [5.07, 10.57, 6.44], [5.08, 4.12, 6.47], [7.11, 2.18, 7.11], [5.06, 0.23, 7.74], [5.07, 6.69, 7.76], [7.1, 11.2, 8.38], [5.05, 9.25, 9.04], [5.06, 2.82, 9.07], [7.1, 7.31, 9.78], [5.03, 11.86, 10.26], [5.06, 5.42, 10.38], [7.12, 3.4, 11.01], [5.07, 1.47, 11.66], [5.05, 8.0, 11.68], [7.1, 12.42, 12.37], [5.08, 3.96, 12.66], [4.86, 10.68, 12.67], [5.12, 0.14, 14.07], [5.18, 7.17, 14.24], [5.14, 4.39, 15.14], [3.06, 8.96, 14.03], [7.16, 6.23, 15.76], [7.22, 12.73, 15.88], [5.19, 8.14, 16.63], [7.19, 3.67, 16.98], [7.3, 10.12, 17.32], [5.18, 12.01, 17.69], [7.2, 1.07, 18.41], [7.22, 7.52, 18.48], [5.15, 3.02, 19.05], [7.2, 4.95, 19.72], [7.22, 11.41, 19.76], [5.15, 6.88, 20.4], [7.2, 2.36, 21.01], [7.2, 8.81, 21.05], [5.15, 10.76, 21.68], [7.18, 12.69, 22.31], [7.19, 6.23, 22.32], [5.14, 1.71, 22.95], [7.18, 3.65, 23.62], [7.18, 10.1, 23.64], [5.13, 5.58, 24.31], [7.17, 1.04, 24.88], [7.17, 7.48, 24.94], [5.12, 9.5, 25.59], [7.16, 11.41, 26.23], [7.16, 4.87, 26.34], [5.11, 0.45, 26.9], [3.05, 7.34, 3.22], [3.04, 3.5, 4.54], [3.03, 12.52, 5.79], [3.02, 8.62, 7.12], [3.02, 4.75, 8.42], [3.02, 0.85, 9.68], [2.94, 9.89, 10.92], [3.05, 6.04, 12.51], [3.05, 2.19, 13.8], [1.06, 1.72, 16.49], [1.06, 5.61, 17.77], [1.13, 9.46, 19.13], [1.07, 0.42, 20.34], [1.06, 4.3, 21.68], [1.06, 8.17, 23.0], [1.05, 12.05, 24.25], [1.04, 2.98, 25.49], [1.03, 6.9, 26.94], [7.14, 7.34, 3.22], [7.13, 3.5, 4.54], [7.12, 12.52, 5.79], [7.11, 8.62, 7.11], [7.11, 4.75, 8.42], [7.1, 0.87, 9.65], [7.08, 9.91, 10.96], [7.11, 5.99, 12.46], [7.16, 2.2, 13.81], [5.99, 10.23, 14.98], [5.15, 1.75, 16.49], [5.15, 5.58, 17.8], [5.15, 9.47, 19.1], [5.16, 0.44, 20.38], [5.14, 4.29, 21.68], [5.14, 8.17, 22.99], [5.13, 12.05, 24.25], [5.12, 2.98, 25.49], [5.12, 6.91, 26.94]]}, "run_times": ["search for forms and paths on the learned potential PET-MAD (175 atoms): 10,303 s on 16 vCPUs (AMD EPYC).", "r²SCAN relaxations of forms, paths and saddles in the DFT code, 43 runs (107 to 175 atoms): 96 to 2,786 s each on 8 vCPUs (AMD EPYC, Intel Xeon).", "search for forms and paths on the learned potential PET-MAD, 12 runs (107 to 175 atoms): 4 to 816 s each on 8 vCPUs (AMD EPYC, Intel Xeon).", "r²SCAN single point, with a search for lower electronic states, in the DFT code, 21 runs (175 atoms): 378 to 1,279 s each on 16 vCPUs (AMD EPYC, AMD EPYC 9755, Intel Xeon, Intel Xeon 6975P-C, Intel Xeon Platinum 8259CL).", "PBEsol stresses of the perfect crystal, for its lattice, in the DFT code (4 atoms): 5 s on 16 vCPUs (AMD EPYC).", "PBEsol single point, with a search for lower electronic states, in the DFT code, 4 runs (175 atoms): 191 to 546 s each on 16 vCPUs (AMD EPYC, AMD EPYC 9755).", "RPBE stresses of the perfect crystal, for its lattice, in the DFT code (4 atoms): 5 s on 16 vCPUs (AMD EPYC).", "RPBE single point, with a search for lower electronic states, in the DFT code, 4 runs (175 atoms): 232 to 408 s each on 16 vCPUs (AMD EPYC, Intel Xeon, Intel Xeon 6975P-C).", "r²SCAN single point, with a search for lower electronic states, in the DFT code (176 atoms): 34 s on one H200.", "PBEsol single point, with a search for lower electronic states, in the DFT code (176 atoms): 22 s on one H200.", "RPBE single point, with a search for lower electronic states, in the DFT code (176 atoms): 19 s on one H200.", "r²SCAN single point, with a search for lower electronic states, in the DFT code, 13 runs (107 to 108 atoms): 149 to 341 s each on 8 vCPUs (AMD EPYC).", "PBEsol single point, with a search for lower electronic states, in the DFT code, 3 runs (107 to 108 atoms): 74 to 85 s each on 8 vCPUs (AMD EPYC).", "RPBE single point, with a search for lower electronic states, in the DFT code, 3 runs (107 to 108 atoms): 95 to 136 s each on 8 vCPUs (AMD EPYC)."]}